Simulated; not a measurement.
{"property": "binding of a point defect to a dislocation", "host": "Au", "host_structure": "fcc", "dislocation": "1/2⟨110⟩ edge dislocation", "burgers_vector": "1/2⟨110⟩, 2.89 Å long", "line": "⟨112⟩", "glide_plane": "{111}", "defect": "V in place of Au", "series": ["Substitutes for Au, and its vacancy, at the 1/2⟨110⟩ edge dislocation in Au, by defect", "V in place of Au at the dislocations of Au, by dislocation", "Substitutional V at the 1/2⟨110⟩ edge dislocation in fcc elements, by host"], "definition": "The defect's energy in the perfect crystal less that at its best place found at the core, each over the same cell without it, so that a positive value means attraction. The defect is defined by the atoms added and removed, and may take any shape.", "cell": "A periodic cell of 744 atoms, 10.0 Å long along the line, has two straight dislocations of opposite sign. Each lies 26 Å from the nearest other, and the cell was strained to cancel its mean normal stresses across the line, which leaves shear stresses of up to 0.5 GPa. Like dislocations repeat every 45 Å on a glide plane, which makes a split or spread core narrower than a lone one. One dislocation takes the defect.", "method": "Plane-wave PAW DFT in our DFT code, at 0 K, with no vibrations or spin–orbit coupling. Every run has a cutoff of 330 eV (the middle of its fade, and below the program's default for many elements), with our DFT code's larger frozen core for Au, and Gaussian smearing of 0.25 eV. PBEsol relaxed the structures, at its own lattice. The values in r²SCAN and RPBE are single points on those, scaled to each one's own volume. Each supercell's energy follows our DFT code's search for lower electronic states, magnetic ones included. The reference is a perfect supercell of 288 atoms with the same length along the line. Forces are under 0.02 eV/Å, with the atoms over 12 Å across the line from the defect held, on a 1×1×2 k-mesh that is shifted by a quarter step. Half-shifted meshes of 1×2×6 and 3×3×6 in the two cells, run from the same moments with no new search, change PBEsol's binding by -0.04 eV, which is added to each method's value. They also decide between places within 0.08 eV.", "search": "At the core the learned potential PET-OMat made 38 relaxations, from unlike sites and from random leaps. DFT relaxed 6 structures: the lowest of those and some sites picked for their strain or bonding. The perfect crystal was searched likewise, with 1 in DFT.", "known_errors": "This kind of calculation narrowly missed its check against measurements. r²SCAN gave 9 of 13 bindings within a factor of 1.5 (median error 18%), while H in Al, N in Fe, O in Ta and Ag in Al were 36 to 70% too weak. Differences between like cases had 13 of 16 signs right, but a median error of 53%, where 50% was allowed. That covers only the hosts Al, Fe, Ni, Cu, Ag, Ta and W. In a test with embedded-atom potentials, this cell bound a vacancy 16% more strongly in Al and 26% more strongly in Cu than a cell over twice as wide. In 5 DFT repeats, a line at least half as long again changed the binding by 0.015 eV (3%) on average. In 11 random cases, a search twice as wide and from another seed changed none by over 0.03 eV (3%). On nine bindings in Al, Cu, Mo and W, eight of them in smaller cells, r²SCAN in VASP differed by 0.012 eV (2%) on average, and by at most 0.035 eV (9%). On 27 in Al, Nb and Ta it differed by 0.029 eV (4%) on average, and most for Fe, whose moments differed too: by 0.12 eV (14%) in Ta, and by 0.23 eV in Nb, where our DFT code found no binding. In 58 tests of r²SCAN, PBEsol and RPBE on small cells, these settings gave forces within 0.5% of those at 600 eV with the default cores.", "doubts": ["Some of these results are doubtful; see the notes after them."], "binding_energy_eV": {"PBEsol": -0.01, "r²SCAN": 0.0, "RPBE": -0.01}, "agreement": "At least one is within 0.03 eV of zero, so the sign is unsure. They span 0.01 eV, or 150% of their mean size.", "by_place": {"about": "PBEsol's binding at each unlike place that it relaxed, on the relaxations' mesh, plus the finer meshes' change of the best place's binding. So the other rows can be 0.1 eV off.", "columns": ["x from the core's middle (Å)", "y", "the clean site's volume (% over the crystal's)", "nearest atoms", "binding (eV)"], "rows": [[-2.9, -5.7, -0.7, "12 Au at 2.78–2.89 Å", -0.01], [5.6, -3.3, -1.0, "12 Au at 2.77–2.88 Å", -0.02], [15.3, -0.4, 0.0, "12 Au at 2.82–2.87 Å", -0.02, "between the dislocations"], [-5.5, -0.9, -1.3, "11 Au at 2.70–2.88 Å", -0.09], [-4.2, -0.9, -1.4, "11 Au at 2.71–2.89 Å", -0.09], [-4.7, 1.5, 5.3, "13 Au at 2.75–3.41 Å", -0.17]]}, "structures_in_PBEsol": {"about": "Of the main states. Atoms are given in Å from the guest, with z along the line, and at the core y normal to {111}. The crystal's nearest neighbours are 2.89 Å apart. A Löwdin charge depends on its basis, and suits only a comparison of the two places.", "clean_core": {"atoms_unlike_the_crystal's_by_common_neighbour_analysis_in_5.00_ang_of_line": {"hcp": 10, "other": 9}}, "at_the_core": {"ang_from_the_core's_middle": 6.4, "side": "the extra half-plane's (compressed)", "clean_site's_Voronoi_volume_percent_over_the_crystal's": -0.7, "nearest_atoms": "12 Au at 2.78–2.89 Å", "ang_off_its_site": 0.01, "host_atoms_that_moved_over_0.3_bonds": 0, "Lowdin_charge_e": 0.22, "moment_added_to_the_cell_muB": 2.5, "guest's_Hirshfeld_moment_muB": 2.1, "atoms": ["V 0.00 0.00 0.00", "Au 2.78 -0.02 -0.02", "Au -2.79 0.04 0.04", "Au -1.40 0.01 -2.45", "Au 1.40 0.00 2.45", "Au -1.36 2.35 0.81", "Au 1.42 2.34 0.75", "Au 1.39 -0.02 -2.48", "Au -1.42 -2.33 -0.80", "Au -1.40 0.02 2.49", "Au 1.38 -2.36 -0.82", "Au -0.02 -2.35 1.65", "Au 0.02 2.35 -1.69", "Au -2.80 2.44 -1.66", "Au 0.03 2.40 3.30", "Au 2.82 -2.42 1.68", "Au -2.87 -2.35 1.71", "Au -0.02 -2.40 -3.34", "Au 2.83 2.40 -1.76"]}, "in_the_perfect_crystal": {"nearest_atoms": "12 Au at 2.84–2.85 Å", "ang_off_its_site": 0.0, "host_atoms_that_moved_over_0.3_bonds": 0, "Lowdin_charge_e": 0.23, "moment_added_to_the_cell_muB": 2.5, "guest's_Hirshfeld_moment_muB": 2.13, "atoms": ["V 0.00 0.00 0.00", "Au 0.00 2.32 -1.64", "Au 0.00 -2.32 1.64", "Au -1.42 2.32 0.83", "Au 1.42 -2.32 -0.83", "Au -2.84 0.00 0.00", "Au 2.84 0.00 0.00", "Au 1.42 0.00 2.47", "Au -1.42 0.00 -2.47", "Au -1.42 0.00 2.47", "Au 1.42 0.00 -2.47", "Au 1.42 2.32 0.83", "Au -1.42 -2.32 -0.83", "Au -2.90 2.36 -1.67", "Au 2.90 -2.37 1.67", "Au 2.90 2.37 -1.67", "Au -2.90 -2.37 1.67", "Au 0.00 2.36 3.35", "Au 0.00 -2.36 -3.35"]}}, "notes_on_the_results": {"doubts": ["The defect is hardly bound or is repelled, so the value is only that of the best place tried, 6 Å from the core's middle, and would tend to zero farther out."]}, "run_times": ["PBEsol relaxation of the host alone in the dipole's cell, with a search for lower electronic states, in our DFT code (744 atoms): 308 s on one H100.", "a search of a defect's sites and shapes, with the learned potential PET-OMat, 2 runs (288 to 744 atoms): 70 to 121 s each on 16 vCPUs (AMD EPYC 9755).", "PBEsol relaxation of the defect in the dipole's cell, with a search for lower electronic states, in our DFT code, 6 runs (744 atoms): 241 to 286 s each on one H100.", "PBEsol single point of the host alone in the dipole's cell, on a finer mesh, in our DFT code (744 atoms): 56 s on one H100.", "PBEsol single point of the defect in the dipole's cell, on a finer mesh, in our DFT code, 3 runs (744 atoms): 215 to 341 s each on one H100.", "r²SCAN single point of the defect in the dipole's cell, with a search for lower electronic states, in our DFT code (744 atoms): 481 s on one H100.", "r²SCAN single point of the host alone in the dipole's cell, with a search for lower electronic states, in our DFT code (744 atoms): 338 s on one H100.", "RPBE single point of the defect in the dipole's cell, with a search for lower electronic states, in our DFT code (744 atoms): 189 s on one H100.", "RPBE single point of the host alone in the dipole's cell, with a search for lower electronic states, in our DFT code (744 atoms): 200 s on one H100.", "PBEsol relaxation of the host alone in the perfect supercell, with a search for lower electronic states, in our DFT code (288 atoms): 30 s on one H100.", "PBEsol relaxation of the defect in the perfect supercell, with a search for lower electronic states, in our DFT code (288 atoms): 34 s on one H100.", "PBEsol single point of the host alone in the perfect supercell, on a finer mesh, in our DFT code (288 atoms): 30 s on one H100.", "PBEsol single point of the defect in the perfect supercell, on a finer mesh, in our DFT code (288 atoms): 92 s on one H100.", "r²SCAN single point of the defect in the perfect supercell, with a search for lower electronic states, in our DFT code (288 atoms): 89 s on one H100.", "r²SCAN single point of the host alone in the perfect supercell, with a search for lower electronic states, in our DFT code (288 atoms): 42 s on one H100.", "RPBE single point of the defect in the perfect supercell, with a search for lower electronic states, in our DFT code (288 atoms): 28 s on one H100.", "RPBE single point of the host alone in the perfect supercell, with a search for lower electronic states, in our DFT code (288 atoms): 31 s on one H100."]}